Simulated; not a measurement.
{"series": "Core-level shifts of Y in hexagonal La₂O₃", "what_changes": "its site, its partner and the charge", "about": "These values are gathered from the members' own records, and the series may have further members that aren't given here. A pair of members is compared in the methods that have both. The methods disagree on it if two put it in opposite orders, each by more than any stated margin, and it's otherwise too close to tell if one is within that margin. Signs are counted likewise. A percentage is null where the mean size is within the margin. Agreement between methods doesn't show that they're right.", "quantities": [{"quantity": "its Y 3d shift, against the line of Y_La(0) in the same crystal, in eV", "methods_and_checks": ["Each is a ΔSCF shift in VASP, with a whole core hole, on r²SCAN's structure in a cell of 120 sites, and is positive for a higher binding energy. A small v is a vacancy. This method missed its lab check: r²SCAN's shifts of hosts' atoms were a mean 56% off those measured for the same bonds at surfaces, at interfaces and in films, mostly too large at charged defects and too small at neutral ones, and its shifts of guests were 89% off. That of Si–H in silicon had the wrong sign, and no metal's line was checked."], "members": [{"member": "Al_La–Y_La(0)", "note": "The Y has 7 O at 2.20 to 2.77 Å and 1 Al at 3.22 Å.", "r²SCAN": 0.04, "HSE06": 0.06, "PBEsol": 0.03}, {"member": "F_O–Y_La(+1)", "note": "The Y has 6 O at 2.20 to 2.58 Å and 1 F at 2.86 Å. The site of O that holds F is of kind 1 of 2, which has 6 La at 2.73 Å in the perfect crystal.", "r²SCAN": 0.1, "HSE06": 0.11, "PBEsol": 0.1}, {"member": "Ge_La–Y_La(+1)", "note": "The Y has 6 O at 2.23 to 2.48 Å.", "r²SCAN": 0.11, "HSE06": 0.13, "PBEsol": 0.1}, {"member": "Ge_La–Y_La(-3)", "note": "The Y has 7 O at 2.16 to 3.07 Å.", "r²SCAN": -0.76, "HSE06": -0.78, "PBEsol": -0.73}, {"member": "Hf_La–Y_La(+1)", "note": "The Y has 7 O at 2.24 to 2.60 Å. The empty site of O is of kind 2 of 2, which has 4 La at 2.37 to 2.45 Å in the perfect crystal.", "r²SCAN": -0.08, "HSE06": -0.1, "PBEsol": -0.07}, {"member": "N_O–Y_La(-1)", "note": "The Y has 6 O at 2.24 to 2.83 Å and 1 N at 2.60 Å. The site of O that holds N is of kind 1 of 2, which has 6 La at 2.73 Å in the perfect crystal.", "r²SCAN": -0.35, "HSE06": -0.36, "PBEsol": -0.33}, {"member": "Si_La–Y_La(+1)", "note": "The Y has 6 O at 2.23 to 2.48 Å.", "r²SCAN": 0.13, "HSE06": 0.15, "PBEsol": 0.12}, {"member": "Sr_La–Y_La(-1)", "note": "The Y has 7 O at 2.22 to 2.76 Å.", "r²SCAN": -0.17, "HSE06": -0.17, "PBEsol": -0.16}, {"member": "Y_La–H_i(+1)", "note": "The Y has 6 O at 2.17 to 2.55 Å and 1 H at 2.42 Å.", "r²SCAN": -0.08, "HSE06": -0.08, "PBEsol": -0.08}, {"member": "Y_La–H_i(-1)", "note": "The Y has 7 O at 2.20 to 2.85 Å.", "r²SCAN": -0.21, "HSE06": -0.22, "PBEsol": -0.2}, {"member": "Y_La–O_i(+2)", "note": "The Y has 6 O at 2.20 to 2.33 Å. The empty site of O is of kind 2 of 2, which has 4 La at 2.37 to 2.45 Å in the perfect crystal.", "r²SCAN": -0.07, "HSE06": -0.05, "PBEsol": -0.07}, {"member": "Y_La–O_i(-2)", "note": "The Y has 5 O at 2.21 to 2.33 Å. The empty site of O is of kind 2 of 2, which has 4 La at 2.37 to 2.45 Å in the perfect crystal. The empty site of O is of kind 2 of 2, which has 4 La at 2.37 to 2.45 Å in the perfect crystal.", "r²SCAN": -0.59, "HSE06": -0.6, "PBEsol": -0.56}, {"member": "Y_La–O_i(0)", "note": "The Y has 7 O at 2.21 to 3.06 Å. The site of O that holds O and O is of kind 1 of 2, which has 6 La at 2.73 Å in the perfect crystal.", "r²SCAN": -0.14, "HSE06": -0.13, "PBEsol": -0.13}, {"member": "Y_La–Y_La(0)", "note": "The Y has 7 O at 2.24 to 2.74 Å.", "r²SCAN": -0.03, "HSE06": -0.04, "PBEsol": -0.03}, {"member": "Y_La–Zr_La(+1)", "note": "The Y has 7 O at 2.27 to 2.67 Å. The empty site of O is of kind 2 of 2, which has 4 La at 2.37 to 2.45 Å in the perfect crystal.", "r²SCAN": -0.08, "HSE06": -0.09, "PBEsol": -0.06}, {"member": "Y_La–Zr_La(-1)", "note": "The Y has 6 O at 2.21 to 2.45 Å.", "r²SCAN": -0.53, "HSE06": -0.52, "PBEsol": -0.51}, {"member": "Y_La–v_La(-3)", "note": "The Y has 5 O at 2.19 to 2.50 Å.", "r²SCAN": -0.53, "HSE06": -0.53, "PBEsol": -0.52}, {"member": "Y_La–v_O(+2)", "note": "The Y has 6 O at 2.26 to 2.39 Å. The empty site of O is of kind 2 of 2, which has 4 La at 2.37 to 2.45 Å in the perfect crystal.", "r²SCAN": -0.11, "HSE06": -0.11, "PBEsol": -0.1}, {"member": "Y_La–v_O(-2)", "note": "The Y has 5 O at 2.22 to 2.53 Å. The empty site of O is of kind 1 of 2, which has 6 La at 2.73 Å in the perfect crystal. With the hole the far atoms feel only part of the charge that they do of a hole in the perfect crystal (59% in r²SCAN, 63% in HSE06 and 52% in PBEsol). So some charge may have fallen towards that hole, or another final state may lie close by, and this shift is less sure.", "r²SCAN": -1.52, "HSE06": -1.67, "PBEsol": -1.35}, {"member": "Y_La–v_O(0)", "note": "The Y has 6 O at 2.22 to 2.80 Å. The empty site of O is of kind 1 of 2, which has 6 La at 2.73 Å in the perfect crystal. With the hole the far atoms feel only part of the charge that they do of a hole in the perfect crystal (73% in r²SCAN and 74% in PBEsol). So some charge may have fallen towards that hole, or another final state may lie close by, and this shift is less sure.", "r²SCAN": -0.58, "HSE06": -0.59, "PBEsol": -0.49}], "agreement": {"margin": 0.1, "all methods": {"on_each_member's_sign": {"agree": 11, "disagree": 0, "too_close_to_tell": 9}, "on_each_pair's_order": {"agree": 144, "disagree": 0, "too_close_to_tell": 46}}, "HSE06 against r²SCAN": {"on_each_member's_sign": {"agree": 13, "disagree": 0, "too_close_to_tell": 7}, "on_each_pair's_order": {"agree": 147, "disagree": 0, "too_close_to_tell": 43}, "mean_difference": -0.007, "mean_absolute_difference_as_percent_of_the_mean_size": 5.8, "mean_absolute_difference_in_changes_between_members_as_percent_of_their_mean_size": 7.2}, "PBEsol against r²SCAN": {"on_each_member's_sign": {"agree": 11, "disagree": 0, "too_close_to_tell": 9}, "on_each_pair's_order": {"agree": 144, "disagree": 0, "too_close_to_tell": 46}, "mean_difference": 0.0205, "mean_absolute_difference_as_percent_of_the_mean_size": 7.6, "mean_absolute_difference_in_changes_between_members_as_percent_of_their_mean_size": 8.6}}}]}